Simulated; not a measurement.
{"material": "Fm-3m BaO(100) on F-43m TmNiSb(100)", "family": "junctions of semiconductors and insulators", "design": {"substrate": "TmNiSb", "film": "BaO", "fit": 1}, "method": "One abrupt interface between two stoichiometric slabs in vacuum, at 0 K, with the film strained to the substrate. Indices are on the axes of each space group's standard setting. Each crystal was relaxed beforehand in r²SCAN+rVV10 in VASP. The learned potential PET-MAD ranked its faces and endings, and with D3 chose the arrangement, and but for magnetic metals and some other magnets set the film's thinning and inner displacements and each slab's far face, which DFT holds as they are. r²SCAN+rVV10 in our DFT code (PAW, 480 eV, dipole correction) relaxed up to 6 Å on each side of the interface, and the same atoms of each slab alone, for up to three pairs of endings. The values are those of the pair with the highest work of separation less the cost of its two cuts, which is the potential's less what the bare slabs gain in DFT. Band edges are those of the unstrained bulk crystals in HSE06, plus any spin–orbit shift from r²SCAN in VASP, lined up by the atoms' potentials in each slab's middle, and followed to the interface along any field there.", "check_against_measurements": {"summary": "The valence offsets were compared with published measurements on 103 pairs, whatever face was measured, and the conduction offsets on 40, many of them derived from measured gaps. They were 0.91 and 0.93 eV off (root mean square). Half of the valence offsets were within 0.38 eV, but 19 missed by over 1 eV, and the worst by 3.9 eV. Sorted afterwards, those with a face that is said to be made neutral by a partly filled plane, or with a warning of a field, did no better than predicting no change, and those with a gap of over 6 eV were about 1.2 eV off. The work and the dipole are unchecked. About a fifth of the library was added after this comparison: most of its magnets, ordered alloys and semimetals, every crystal of over 24 atoms, and those with Pr, Nd or a noble gas.", "properties": {"valence offset": {"bar": "missed, with a mean error in a change of 0.92 eV, against a bar of 0.35 and 1.76 for predicting no change", "least_change_taken_as_resolved": "0.95 eV"}, "conduction offset": {"bar": "missed, with a mean error in a change of 0.70 eV, against a bar of 0.35 and 1.42 for predicting no change", "least_change_taken_as_resolved": "0.95 eV"}}}, "known_limit": "Where our DFT code holds a lanthanide's 4f shell in the core, it uses pslibrary's PAW files with an added f projector. That projector was set by agreement with VASP, so a repeat in VASP isn't wholly independent. Our DFT code often warns that a k-mesh, which is shifted off Γ, lacks the crystal's symmetry. For 107 bulk crystals with that warning, the HSE06 gaps were within 0.1 eV of VASP's. Its effect on the slabs is untested.", "warnings": ["The 4f electrons of Tm are held in the core, as for a trivalent atom, by pslibrary's PAW files with an added f projector that was set by agreement with VASP.", "Nothing tests how far the two crystals would react in time, or whether this interface could be grown. Other faces, endings or oxygen contents can give very different values."], "caution": "Some of these results are doubtful; see the notes after them.", "substrate": {"formula": "TmNiSb", "space_group": "F-43m", "lattice_lengths_A": [6.233, 6.233, 6.233], "face": "(100)", "cells_in_the_ending": 2, "outer_planes_before_relaxing": "Ni, Tm₂Sb₂ at 1.6 Å", "on_the_relaxed_bare_face": "each element's outermost atom lies at a depth of 0.0 Å for Ni, 1.1 Å for Sb and 1.2 Å for Tm", "hse06_gap_eV": 0.38, "r2scan_rvv10_gap_without_spin_orbit_coupling_eV": 0.36, "spin_orbit_coupling_included": true, "bare_ionisation_energy_eV": 3.87, "bare_electron_affinity_eV": 3.48}, "film": {"formula": "BaO", "space_group": "Fm-3m", "lattice_lengths_A": [5.516, 5.516, 5.516], "face": "(100)", "cells_in_the_ending": 1, "outer_planes_before_relaxing": "BaO, BaO at 2.8 Å", "on_the_relaxed_bare_face": "each element's outermost atom lies at a depth of 0.0 Å for Ba and 0.1 Å for O", "note": "The lattice lengths are the unstrained crystal's, and the bare levels the strained film's.", "hse06_gap_eV": 3.23, "r2scan_rvv10_gap_without_spin_orbit_coupling_eV": 2.27, "spin_orbit_coupling_included": true, "bare_ionisation_energy_eV": 4.16, "bare_electron_affinity_eV": 0.94}, "fit": "5 cells of BaO(100) on 4 of TmNiSb(100), with [031] along [01-1], in 77.7 Å² and 166 atoms; the film is strained by +1.1% and +1.1% in the plane and −0.4% along its normal", "values": {"valence_offset_eV": -2.89, "conduction_offset_eV": -0.05, "work_of_separation_J_per_m2": 1.18, "shortest_distance_across_A": 1.81, "interface_dipole_eV": -2.6, "alignment": "between types I and II, as the two conduction edges are nearly level"}, "standard_errors": {"valence_offset_eV": 0.2, "conduction_offset_eV": 0.2, "interface_dipole_eV": 0.2}, "definitions": {"valence_offset_eV": "The film's valence edge less the substrate's.", "conduction_offset_eV": "The film's conduction edge less the substrate's.", "work_of_separation_J_per_m2": "The energy to part the interface into two relaxed slabs, with the film still strained.", "shortest_distance_across_A": "The shortest distance between an atom of the substrate and one of the film.", "interface_dipole_eV": "How far joining raises the film's levels against the substrate's, from where a common vacuum level puts them.", "standard_errors": "Rough allowances for tied endings, a field in a slab, charge in r²SCAN's bands or a semimetal's gap on the k-mesh. They aren't statistical, and leave out the method's own error."}, "search": ["the learned potential PET-MAD, with D3's dispersion, relaxed 32 placings, and has a work of separation of 1.26 J/m² for this one", "TmNiSb(100) is made neutral by a partly filled outer plane, and ends, before relaxing and in 2 cells of its face, in Ni, Tm₂Sb₂ at 1.6 Å", "BaO ends, before relaxing and in one cell of its face, in BaO, BaO at 2.8 Å", "the potential has no spin, and was given Y in place of Tm"], "other_endings": [], "bonding": "shortest distance across 1.81 Å (O–Ni, the film's atom first); contacts within 1.17 times their covalent radii and 0.7 Å of both atoms' shortest: O–Ni 2.6 per nm² at 1.81–1.90 Å, O–Tm 1.3 per nm² at 2.08 Å, Ba–Sb 3.9 per nm² at 3.51–3.84 Å, Ba–Tm 3.9 per nm² at 3.66–3.98 Å", "structure": {"cell_A": [[0.0, 8.815, 0.0], [-8.815, 0.0, 0.0], [0.0, 0.0, 57.6]], "symbols": "Ni Tm Sb Tm Sb Ni Ni Tm Sb Tm Sb Ni Ni Tm Sb Tm Sb Ni Ni Tm Sb Tm Sb Ni Ni Tm Sb Tm Sb Ni Ni Tm Sb Tm Sb Ni Ni Tm Sb Tm Sb Ni Ni Tm Sb Tm Sb Ni Ni Tm Sb Tm Sb Ni Ni Tm Sb Tm Sb Ni Ni Tm Sb Tm Sb Ni Ni Tm Sb Tm Sb Ni Ni Tm Sb Tm Sb Ni Ni Tm Sb Tm Sb Ni Ni Tm Sb Tm Sb Ni Ni Tm Sb Tm Sb Ni Ba O Ba O Ba O Ba O Ba O Ba O Ba O Ba O Ba O Ba O Ba O Ba O Ba O Ba O Ba O Ba O Ba O Ba O Ba O Ba O Ba O Ba O Ba O Ba O Ba O Ba O Ba O Ba O Ba O Ba O Ba O Ba O Ba O Ba O Ba O", "substrate_atoms": 96, "positions_from_the_learned_potential_A": [[-8.81, 6.61, 7.22], [-6.7, 2.21, 8.43], [-0.0, 4.42, 8.41], [-2.12, 2.21, 8.44], [-4.41, 4.4, 8.41], [-2.2, 4.41, 10.02], [-6.61, 4.41, 10.02], [-0.0, 8.81, 11.6], [-2.2, 2.2, 11.59], [-0.0, 4.41, 11.6], [-6.62, 2.2, 11.59], [-8.82, 6.61, 13.19], [-8.82, 2.2, 13.19], [-2.2, 6.61, 14.75], [-8.82, 4.41, 14.75], [-2.2, 2.2, 14.75], [-4.41, 4.41, 14.75], [-2.2, 4.41, 16.3], [-6.61, 4.41, 16.3], [-4.41, 4.41, 17.86], [-2.2, 2.2, 17.86], [0.0, 4.41, 17.86], [-6.61, 2.2, 17.86], [0.0, 6.61, 19.42], [-8.82, 2.2, 19.42], [-6.61, 2.2, 20.98], [-0.0, 4.41, 20.98], [-2.2, 2.2, 20.98], [-0.0, 0.0, 20.98], [-2.2, 4.41, 22.54], [-6.61, 4.41, 22.54], [-4.41, 4.41, 24.1], [-2.2, 2.2, 24.1], [0.0, 4.41, 24.1], [-2.2, 6.61, 24.1], [-0.0, 6.61, 25.65], [-0.0, 2.2, 25.65], [-2.2, 6.6, 27.26], [-0.0, 4.42, 27.32], [-2.19, 2.22, 27.27], [-0.02, 8.8, 27.25], [-2.16, 4.43, 28.9], [-6.62, 4.45, 28.85], [-8.8, 8.78, 30.44], [-2.15, 2.19, 30.46], [-8.76, 4.52, 30.89], [-6.72, 2.22, 30.22], [-6.33, 1.27, 32.39], [-4.41, 2.21, 7.22], [-2.29, 6.62, 8.43], [-4.41, 0.01, 8.41], [-6.53, 6.61, 8.44], [-0.0, 8.81, 8.41], [-6.61, 0.0, 10.02], [-2.2, 0.0, 10.02], [-4.41, 4.4, 11.6], [-6.61, 6.61, 11.59], [-4.41, 0.01, 11.6], [-2.21, 6.61, 11.59], [-4.41, 2.2, 13.19], [-4.41, 6.61, 13.19], [-6.61, 2.2, 14.75], [-4.41, 8.82, 14.75], [-6.61, 6.61, 14.75], [-8.82, 8.82, 14.75], [-6.61, 0.0, 16.3], [-2.2, 8.82, 16.3], [-8.82, 8.82, 17.86], [-6.61, 6.61, 17.86], [-4.41, 0.0, 17.86], [-2.2, 6.61, 17.86], [-4.41, 2.2, 19.42], [-4.41, 6.61, 19.42], [-2.2, 6.61, 20.98], [-4.41, 0.0, 20.98], [-6.61, 6.61, 20.98], [-4.41, 4.41, 20.98], [-6.61, 8.82, 22.54], [-2.2, 0.0, 22.54], [0.0, 0.0, 24.1], [-6.61, 6.61, 24.1], [-4.41, 0.0, 24.1], [-6.61, 2.2, 24.1], [-4.41, 2.2, 25.65], [-4.41, 6.61, 25.65], [-6.62, 2.22, 27.19], [-4.4, 0.0, 27.24], [-6.61, 6.6, 27.22], [-4.4, 4.41, 27.26], [-6.64, 8.8, 28.74], [-2.19, 0.0, 28.84], [-4.38, 4.34, 30.4], [-6.55, 6.63, 30.36], [-4.5, 0.11, 30.4], [-2.3, 6.64, 30.45], [-4.52, 6.54, 31.99], [-5.46, 3.82, 50.38], [-6.34, 1.16, 50.26], [-6.33, 1.18, 47.68], [-5.47, 3.82, 47.74], [-5.46, 3.82, 44.92], [-6.34, 1.18, 44.92], [-6.34, 1.18, 42.17], [-5.46, 3.82, 42.17], [-5.46, 3.82, 39.43], [-6.34, 1.18, 39.43], [-6.35, 1.13, 36.69], [-5.56, 3.85, 36.56], [-0.3, 2.07, 33.88], [-6.31, 0.97, 34.15], [-1.93, 5.58, 50.38], [-2.82, 2.92, 50.26], [-2.81, 2.94, 47.68], [-1.94, 5.58, 47.74], [-1.93, 5.58, 44.92], [-2.81, 2.94, 44.92], [-2.81, 2.94, 42.17], [-1.93, 5.58, 42.17], [-1.93, 5.58, 39.43], [-2.81, 2.94, 39.43], [-2.8, 2.94, 36.73], [-1.88, 5.6, 36.62], [-5.37, 3.76, 33.97], [-2.97, 3.0, 34.21], [-3.69, 0.29, 50.38], [-4.58, 6.45, 50.26], [-4.57, 6.47, 47.68], [-3.71, 0.29, 47.74], [-3.69, 0.29, 44.92], [-4.57, 6.46, 44.92], [-4.57, 6.46, 42.17], [-3.69, 0.29, 42.17], [-3.69, 0.29, 39.43], [-4.57, 6.46, 39.43], [-4.58, 6.49, 36.65], [-3.69, 0.25, 36.59], [-7.27, 7.3, 33.83], [-4.61, 6.4, 33.86], [-0.17, 2.05, 50.38], [-1.05, 8.21, 50.26], [-1.05, 8.23, 47.68], [-0.18, 2.06, 47.74], [-0.17, 2.06, 44.92], [-1.05, 8.23, 44.92], [-1.05, 8.23, 42.17], [-0.17, 2.06, 42.17], [-0.17, 2.06, 39.43], [-1.05, 8.23, 39.43], [-1.02, 8.22, 36.67], [-0.15, 2.14, 36.59], [-3.53, 0.35, 33.94], [-0.96, 8.32, 34.07], [-7.22, 7.34, 50.38], [-8.11, 4.69, 50.26], [-8.1, 4.7, 47.68], [-7.23, 7.35, 47.74], [-7.22, 7.35, 44.92], [-8.1, 4.7, 44.92], [-8.1, 4.7, 42.17], [-7.22, 7.35, 42.17], [-7.22, 7.35, 39.43], [-8.1, 4.7, 39.43], [-8.12, 4.7, 36.8], [-7.2, 7.25, 36.59], [-2.0, 5.61, 33.89], [-8.56, 4.59, 32.99]], "relaxed_positions_A": [[-8.81, 6.61, 7.22], [-6.7, 2.21, 8.43], [-0.0, 4.42, 8.41], [-2.12, 2.21, 8.44], [-4.41, 4.4, 8.41], [-2.2, 4.41, 10.02], [-6.61, 4.41, 10.02], [-0.0, 8.81, 11.6], [-2.2, 2.2, 11.59], [-0.0, 4.41, 11.6], [-6.62, 2.2, 11.59], [-8.82, 6.61, 13.19], [-8.82, 2.2, 13.19], [-2.2, 6.61, 14.75], [-8.82, 4.41, 14.75], [-2.2, 2.2, 14.75], [-4.41, 4.41, 14.75], [-2.2, 4.41, 16.3], [-6.61, 4.41, 16.3], [-4.41, 4.41, 17.86], [-2.2, 2.2, 17.86], [0.0, 4.41, 17.86], [-6.61, 2.2, 17.86], [0.0, 6.61, 19.42], [-8.82, 2.2, 19.42], [-6.61, 2.2, 20.98], [0.0, 4.41, 20.98], [-2.2, 2.2, 20.98], [0.0, 0.0, 20.98], [-2.2, 4.41, 22.54], [-6.61, 4.41, 22.54], [-4.41, 4.41, 24.1], [-2.2, 2.2, 24.1], [0.0, 4.41, 24.1], [-2.2, 6.61, 24.1], [0.0, 6.61, 25.65], [0.0, 2.2, 25.65], [-2.21, 6.61, 27.23], [0.0, 4.42, 27.29], [-2.19, 2.23, 27.24], [-0.02, 8.81, 27.2], [-2.2, 4.43, 28.81], [-6.59, 4.45, 28.75], [-8.82, 8.79, 30.31], [-2.19, 2.19, 30.41], [-8.75, 4.53, 30.76], [-6.73, 2.25, 30.18], [-6.27, 1.09, 32.23], [-4.41, 2.21, 7.22], [-2.29, 6.62, 8.43], [-4.41, 0.01, 8.41], [-6.53, 6.61, 8.44], [-0.0, 8.81, 8.41], [-6.61, 0.0, 10.02], [-2.2, 0.0, 10.02], [-4.41, 4.4, 11.6], [-6.61, 6.61, 11.59], [-4.41, 0.01, 11.6], [-2.21, 6.61, 11.59], [-4.41, 2.2, 13.19], [-4.41, 6.61, 13.19], [-6.61, 2.2, 14.75], [-4.41, 8.82, 14.75], [-6.61, 6.61, 14.75], [-8.82, 8.82, 14.75], [-6.61, 0.0, 16.3], [-2.2, 8.82, 16.3], [-8.82, 8.82, 17.86], [-6.61, 6.61, 17.86], [-4.41, 0.0, 17.86], [-2.2, 6.61, 17.86], [-4.41, 2.2, 19.42], [-4.41, 6.61, 19.42], [-2.2, 6.61, 20.98], [-4.41, 0.0, 20.98], [-6.61, 6.61, 20.98], [-4.41, 4.41, 20.98], [-6.61, 8.82, 22.54], [-2.2, 0.0, 22.54], [0.0, 0.0, 24.1], [-6.61, 6.61, 24.1], [-4.41, 0.0, 24.1], [-6.61, 2.2, 24.1], [-4.41, 2.2, 25.65], [-4.41, 6.61, 25.65], [-6.62, 2.22, 27.15], [-4.41, 0.01, 27.19], [-6.61, 6.61, 27.19], [-4.4, 4.41, 27.2], [-6.64, 8.81, 28.67], [-2.21, 0.0, 28.75], [-4.38, 4.41, 30.26], [-6.58, 6.64, 30.29], [-4.51, 0.09, 30.29], [-2.27, 6.67, 30.39], [-4.51, 6.51, 31.88], [-5.43, 3.77, 50.24], [-6.32, 1.12, 50.11], [-6.31, 1.13, 47.54], [-5.44, 3.78, 47.59], [-5.43, 3.78, 44.78], [-6.31, 1.13, 44.78], [-6.31, 1.13, 42.03], [-5.43, 3.78, 42.03], [-5.43, 3.78, 39.28], [-6.31, 1.13, 39.28], [-6.32, 1.1, 36.54], [-5.53, 3.79, 36.43], [-0.25, 2.02, 33.72], [-6.23, 0.88, 34.02], [-1.91, 5.53, 50.24], [-2.79, 2.88, 50.11], [-2.78, 2.9, 47.54], [-1.92, 5.54, 47.59], [-1.9, 5.54, 44.78], [-2.79, 2.89, 44.78], [-2.79, 2.89, 42.03], [-1.9, 5.54, 42.03], [-1.9, 5.54, 39.28], [-2.79, 2.89, 39.28], [-2.77, 2.91, 36.6], [-1.86, 5.56, 36.53], [-5.32, 3.69, 33.78], [-2.91, 2.96, 34.11], [-3.67, 0.25, 50.24], [-4.55, 6.41, 50.11], [-4.55, 6.42, 47.54], [-3.68, 0.25, 47.59], [-3.67, 0.25, 44.78], [-4.55, 6.42, 44.78], [-4.55, 6.42, 42.03], [-3.67, 0.25, 42.03], [-3.67, 0.25, 39.28], [-4.55, 6.42, 39.28], [-4.56, 6.44, 36.48], [-3.65, 0.22, 36.5], [-7.24, 7.23, 33.68], [-4.59, 6.32, 33.78], [-0.14, 2.01, 50.24], [-1.03, 8.17, 50.11], [-1.02, 8.19, 47.54], [-0.15, 2.01, 47.59], [-0.14, 2.01, 44.78], [-1.02, 8.18, 44.78], [-1.02, 8.18, 42.03], [-0.14, 2.01, 42.03], [-0.14, 2.01, 39.28], [-1.02, 8.18, 39.28], [-0.99, 8.18, 36.54], [-0.11, 2.11, 36.49], [-3.49, 0.31, 33.79], [-0.93, 8.28, 33.99], [-7.19, 7.3, 50.24], [-8.08, 4.64, 50.11], [-8.07, 4.66, 47.54], [-7.21, 7.3, 47.59], [-7.19, 7.3, 44.78], [-8.07, 4.66, 44.78], [-8.07, 4.66, 42.03], [-7.19, 7.3, 42.03], [-7.19, 7.3, 39.28], [-8.07, 4.66, 39.28], [-8.09, 4.66, 36.63], [-7.18, 7.2, 36.54], [-1.97, 5.59, 33.74], [-8.55, 4.53, 32.83]], "largest_force_eV_per_A": 0.069}, "notes_on_the_results": {"warnings": ["TmNiSb's bare levels, and so the dipole, are those of its partly filled plane, and may be far from a real surface's. So may the line-up, where the crystals hardly bond.", "In r²SCAN's narrower gaps the two crystals' bands overlap, so charge that passes between them may make the offsets too small.", "The joined cell has rearranged, moving an atom of Ni in TmNiSb by 2.8 Å, and another search could end elsewhere."]}, "run_times": ["structure search with the learned potential PET-MAD and D3 (166 atoms): 238 s on 16 vCPUs (AMD EPYC).", "r²SCAN+rVV10 potentials and edges of a bulk crystal in our DFT code, 2 runs (2 to 3 atoms): 4 to 7 s each on 16 vCPUs (AMD EPYC).", "HSE06 band edges of a bulk crystal in our DFT code (3 atoms): 15 s on 16 vCPUs (AMD EPYC).", "HSE06 band edges of a bulk crystal in our DFT code (2 atoms): 5 s on 16 vCPUs (AMD EPYC).", "r²SCAN+rVV10 relaxation of a slab in our DFT code, 3 runs (70 to 166 atoms): 32 to 921 s each on 16 vCPUs (AMD EPYC).", "r²SCAN+rVV10 single point of a slab in our DFT code (166 atoms): 624 s on 60 vCPUs (Intel Xeon).", "r²SCAN+rVV10 single point of a slab in our DFT code, 2 runs (70 to 96 atoms): 313 to 375 s each on 16 vCPUs (Intel Xeon)."]}